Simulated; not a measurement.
{"material": "amorphous Si₄₁Al₃₁Sc₂₈ oxide", "family": "silicate, aluminate and oxynitride glasses", "design": {"Al": 31, "Mg": 0, "Sr": 0, "La": 0, "Y": 0, "Sc": 28, "Ta": 0, "Ti": 0, "nitrogen": 0}, "nominal_atomic_percent": {"Si": 15.16, "Al": 11.46, "Sc": 10.35, "O": 63.03}, "method": "One small cell of this glass, which a learned potential quenched from the melt. r²SCAN in the DFT code relaxed the atoms without spin, in a cell whose volume the potential had set, and HSE06 was run on the result. A gap lies between a cell's highest filled and lowest empty levels at Γ, so tail and defect states count. The formation energy is from the elements' crystals and O₂ and N₂ molecules, with no correction. The quench is many orders of magnitude faster than any real melt's, and the glass has no hydrogen or pores, so a deposited film may be denser or lighter. This composition may crystallise or unmix when it is really melted.", "check_against_measurements": "None of these values has been checked against measurements.", "atoms_in_the_cell": {"Al": 9, "O": 51, "Sc": 9, "Si": 12}, "shows_crystalline_order": false, "formation_energy_ev_per_atom": -3.194, "r2scan_gap_ev": 4.477, "hse06_gap_ev": 5.867, "relaxation": {"converged": true, "steps": 7, "energy_change_ev": -0.101, "largest_force_left_ev_per_angstrom": 0.055}, "structure_from_the_learned_potential": {"cubic_cell_side_angstrom": 10.181, "positions_angstrom": {"Al": [[4.816, 7.528, 9.679], [6.058, 9.028, 4.22], [3.267, 9.787, 9.456], [7.695, 7.69, 0.38], [9.548, 3.544, 6.972], [9.53, 9.9, 0.757], [0.046, 2.582, 9.886], [3.721, 5.297, 9.152], [8.58, 3.9, 2.154]], "O": [[10.132, 4.345, 2.685], [9.59, 0.987, 9.746], [3.834, 3.631, 9.191], [4.406, 8.777, 8.302], [8.928, 3.862, 0.281], [3.064, 8.078, 0.054], [4.332, 5.983, 0.559], [8.174, 0.188, 1.751], [1.179, 2.734, 1.019], [8.989, 8.677, 9.732], [3.74, 1.185, 8.62], [6.352, 7.344, 3.705], [2.333, 5.017, 1.71], [5.738, 1.973, 5.462], [5.833, 5.068, 5.636], [0.132, 6.112, 9.797], [5.447, 8.441, 5.772], [3.255, 7.459, 6.203], [4.681, 9.732, 3.376], [2.742, 2.482, 5.896], [7.779, 2.48, 2.937], [0.484, 0.513, 6.191], [2.083, 0.181, 3.868], [2.716, 5.138, 5.542], [4.654, 5.023, 3.152], [2.105, 3.274, 3.604], [0.442, 3.857, 5.678], [9.762, 0.945, 3.75], [0.446, 2.728, 8.155], [7.955, 3.085, 6.327], [0.845, 9.09, 1.277], [8.976, 8.374, 6.774], [0.269, 8.643, 4.544], [5.903, 2.869, 7.89], [0.684, 6.691, 6.255], [7.296, 0.044, 4.154], [1.632, 9.674, 8.634], [2.38, 5.936, 8.177], [5.119, 6.131, 8.404], [7.479, 0.714, 7.343], [3.42, 7.182, 2.917], [4.871, 2.201, 3.036], [3.464, 10.156, 6.249], [7.621, 6.11, 9.767], [7.465, 5.021, 2.966], [3.618, 0.182, 0.945], [8.337, 7.335, 1.98], [5.68, 1.961, 0.142], [8.752, 4.8, 7.968], [6.095, 8.351, 0.308], [8.731, 6.707, 4.619]], "Sc": [[5.36, 0.803, 1.701], [2.753, 9.085, 2.251], [6.011, 3.567, 3.963], [9.16, 9.997, 7.875], [6.528, 4.975, 7.478], [4.669, 6.414, 4.703], [1.046, 7.901, 9.782], [3.861, 1.215, 4.54], [2.018, 1.219, 7.361]], "Si": [[9.697, 7.614, 5.569], [1.378, 3.802, 2.218], [2.175, 6.281, 6.629], [8.249, 0.902, 3.198], [7.777, 6.616, 3.292], [4.789, 2.368, 9.073], [0.634, 0.047, 4.618], [8.976, 5.297, 9.523], [3.698, 5.8, 2.072], [6.784, 2.007, 6.709], [4.159, 8.787, 6.689], [1.938, 3.693, 5.171]]}}, "structure_relaxed_by_dft": {"cubic_cell_side_angstrom": 10.181, "positions_angstrom": {"Al": [[4.829, 7.505, 9.687], [6.066, 9.045, 4.22], [3.295, 9.774, 9.448], [7.701, 7.673, 0.38], [9.555, 3.549, 6.98], [9.557, 9.894, 0.741], [0.05, 2.571, 9.883], [3.712, 5.269, 9.136], [8.574, 3.904, 2.146]], "O": [[10.119, 4.349, 2.69], [9.598, 0.97, 9.716], [3.753, 3.599, 9.227], [4.423, 8.748, 8.293], [8.943, 3.86, 0.274], [3.094, 8.076, 0.061], [4.322, 5.955, 0.551], [8.24, 0.192, 1.771], [1.172, 2.722, 1.031], [8.99, 8.668, 9.733], [3.77, 1.161, 8.61], [6.364, 7.358, 3.688], [2.328, 5.011, 1.733], [5.725, 2.019, 5.459], [5.87, 5.085, 5.627], [0.131, 6.122, 9.808], [5.453, 8.427, 5.76], [3.28, 7.438, 6.179], [4.694, 9.767, 3.377], [2.723, 2.466, 5.905], [7.758, 2.478, 2.927], [0.482, 0.491, 6.217], [2.072, 0.186, 3.879], [2.708, 5.119, 5.533], [4.657, 5.041, 3.175], [2.091, 3.262, 3.609], [0.423, 3.868, 5.666], [9.775, 1.006, 3.794], [0.451, 2.742, 8.159], [7.947, 3.081, 6.356], [0.88, 9.092, 1.254], [8.944, 8.366, 6.763], [0.212, 8.674, 4.524], [5.88, 2.923, 7.893], [0.697, 6.728, 6.251], [7.312, 0.053, 4.16], [1.674, 9.658, 8.631], [2.386, 5.936, 8.162], [5.133, 6.09, 8.407], [7.389, 0.709, 7.357], [3.437, 7.197, 2.88], [4.843, 2.235, 3.053], [3.465, 10.136, 6.24], [7.609, 6.094, 9.761], [7.456, 5.029, 2.948], [3.64, 0.172, 0.947], [8.357, 7.34, 1.982], [5.672, 1.97, 0.135], [8.75, 4.825, 7.955], [6.103, 8.329, 0.319], [8.727, 6.696, 4.626]], "Sc": [[5.34, 0.852, 1.698], [2.76, 9.093, 2.252], [6.02, 3.57, 3.947], [9.049, 9.966, 7.896], [6.566, 4.982, 7.479], [4.706, 6.438, 4.708], [1.088, 7.894, 9.779], [3.846, 1.211, 4.545], [2.006, 1.167, 7.374]], "Si": [[9.693, 7.626, 5.556], [1.364, 3.797, 2.225], [2.187, 6.276, 6.603], [8.277, 0.911, 3.209], [7.787, 6.62, 3.285], [4.764, 2.377, 9.075], [0.625, 0.062, 4.636], [8.984, 5.298, 9.52], [3.698, 5.797, 2.072], [6.754, 2.033, 6.719], [4.168, 8.771, 6.689], [1.918, 3.675, 5.176]]}}, "run_times": ["a learned potential's quench at 7 K/ps in LAMMPS, 4 melts to a run, 4 runs (403 atoms): 3,673 to 4,189 s each on 4 vCPUs (AMD EPYC).", "a learned potential's quench of 6 small cells in LAMMPS (81 atoms): 199 s on 4 vCPUs (AMD EPYC).", "r²SCAN relaxation, 6 runs (79 to 81 atoms): 26 to 63 s each on 16 vCPUs (AMD EPYC, Intel Xeon).", "r²SCAN single point, 6 runs (79 to 81 atoms): 8 to 11 s each on 16 vCPUs (Intel Xeon).", "HSE06 single point, 6 runs (79 to 81 atoms): 17 to 29 s each on 16 vCPUs (Intel Xeon)."]}